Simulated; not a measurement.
{"reaction": "SiCl4 + Si2H6 → SiHCl3 + SiH3SiH2Cl", "what": "Exchange of ligands in the gas: Cl on Si changes places with H on the Si of Si2H6.", "about": "One reaction of two uncharged molecules in the gas. The first is a precursor for atomic layer or chemical vapour deposition, a fragment of one or the product of its earlier exchanges, and the other a co-reactant, etchant, by-product or radical that it may meet. Such reactions run where doses overlap, and are only analogues of those on a surface. The reaction was listed by rule, so the same pair may react faster in another way, and its molecules may never have been made. Each is taken as a monomer, though some, such as BH3 and many of Al's, dimerise. Formulas show which atoms are joined, and no multiple bonds.", "method": {"program": "PySCF 2.15.1, in Gaussian basis sets with density fitting. Elements beyond Kr have scalar-relativistic core potentials, and lighter ones no relativity.", "search": "The learned potential OrbMol-v2 searched each molecule's shapes, conformers and spins. It sought the path from random guesses with the bonds half made, and by drawing the free molecules together, and followed each saddle down on both sides. Isomers of one complex are taken to interconvert freely.", "structures": "The lowest few forms of each molecule and the lowest path's saddles were relaxed in ωB97X-D3(BJ), in def2-TZVP with def2-SVP on C and H. So were that path's intermediates, and the reactants' complex and the deepest one where the potential binds them by over 34 kJ/mol, in one whole spin. That functional also gave the harmonic vibrations (by finite differences), the dipoles, the Mayer bond orders and the Hirshfeld charges, whose free atoms are spherical, spin-restricted Hartree–Fock ones.", "energies": "Single points on those structures in def2-TZVPD, with no counterpoise correction. ωB97M-V is the main method, and each molecule has the spin that is lowest in it. Open shells are unrestricted, and so is a singlet saddle, pair's complex or molecule with a partly filled d shell, where ωB97X-D3(BJ) finds that lower. Those states were tested for stability only in that functional, from which the others start. The d⁰ molecules of Cr, Ru and Os were tested too, unless a doubt says otherwise, but are taken as open shells only where all four functionals prefer that by 8 kJ/mol or more, since exact exchange favours it. Other singlet molecules are restricted and untested. r²SCAN has no exact exchange, and usually puts barriers too low. Spin–orbit coupling is left out, but for the levels of free O, OH and halogen atoms, which are from separate first-order PBE0 runs in our DFT code.", "CCSD(T)": "On restricted Hartree–Fock orbitals with a frozen core, in def2-TZVPP, plus MP2's change on going to def2-QZVPP. It isn't extrapolated to a complete basis. Transition metals' outer s and p shells, and the d shells of Ga to Br and In to I, are correlated in these valence bases with no counterpoise correction, which overbinds their saddles and complexes (by up to 26 kJ/mol, or 39%, in a few tests in MP2).", "thermal_terms": "Ideal gases at 1 bar, of rigid rotors with unscaled harmonic vibrations, each in one conformer. The entropy of modes under about 100 cm⁻¹ is damped by Grimme's formula. All the methods share these terms.", "rates": "Transition-state theory from the free reactants over each saddle, with Eckart's tunnelling. That is in series with their meeting, as hard spheres 5 Å across, and with the products' parting, by detailed balance with such a meeting (or for a single product, with its falling apart at kT/h). They're forward rates, in the limit of high pressure, with any complex in a steady state. An error of 10 kJ/mol changes one eightfold at 300 °C. The shared entropies' error can be tenfold too, and isn't in the spread."}, "known_errors": ["Against measurements on small molecules, ωB97M-V missed three of our five marks. Its reaction enthalpies are off by 7 kJ/mol on average (8%) in 27 cases with no transition metal, which passed, and by 20 (24%) in 14 with one, which missed. Its 16 rates of abstraction are off threefold on average, which passed. Its 12 other rates are off twentyfold, and their changes between like cases by 106%, which missed. The worst are its only two of transition metals: Ti(NMe2)4 with NH3 is ten million times too slow, for no known reason, and Fe(CO)4 with H2, which changes spin, 20,000 times too fast. Its 20 activation energies are off by 7 kJ/mol (42%), which missed. In that order CCSD(T), which lacks that Ti case, is off by 6%, 16%, elevenfold, eightfold and 21%. Four more cases have no calculated rate. Nearly all the rates are of silanes and germanes, and none is of Mo, W, Ru, Rh or Ir, nor of an exchange between centres, a silylation, an addition to an oxo or a transfer of O.", "In 47 random cases with a rate, most of them small, a separate search from other random starts gave one over ten times higher in 1 (2%), by 300,000 times, and over ten times lower in 2.", "DFT refines only the potential's lowest saddle for a stage, unless that fails. "], "molecules": {"SiCl4": {"spin": "singlet", "reacting_bonds": ["Si–Cl 2.02 Å, order 1.25"], "charges_e": ["Si +0.34"], "dipole_D": 0.01, "symmetry_number": 12}, "Si2H6": {"spin": "singlet", "reacting_bonds": ["Si–H 1.49 Å, order 0.95"], "charges_e": ["Si +0.20"], "dipole_D": 0.0, "symmetry_number": 6}, "SiHCl3": {"spin": "singlet", "reacting_bonds": ["Si–H 1.47 Å, order 0.94"], "charges_e": ["Si +0.35"], "dipole_D": 0.83, "symmetry_number": 3}, "SiH3SiH2Cl": {"spin": "singlet", "reacting_bonds": ["Si–Cl 2.06 Å, order 1.11"], "charges_e": ["Si +0.25"], "dipole_D": 1.44, "symmetry_number": 1}}, "reaction_enthalpy_at_298_K_kJ_mol": {"ωB97M-V": 2.3, "PW6B95-D3(BJ)": 1.1, "PBE0-D3(BJ)": 1.7, "r²SCAN-D4": 3.4, "CCSD(T)": 1.4, "range": "2.3 kJ/mol, of values near zero", "signs": "too near zero to tell"}, "of_which_zero_point_kJ_mol": 3.6, "reaction_entropy_at_298_K_J_mol_K": 30.5, "ωB97M-V_reaction_free_energy_at_1_bar_kJ_mol": {"100 °C": -8.9, "200 °C": -11.7, "300 °C": -14.4, "400 °C": -17.0}, "paths": [{"whole_spin": "singlet", "tries": 192, "path": "The lowest found. A lower one may exist.", "stages": [{"saddle_between": "the reactants' complex and the products' complex, by descents in DFT", "imaginary_mode_cm-1": "256i", "enthalpy_over_the_free_reactants_at_298_K_kJ_mol": {"ωB97M-V": 180.6, "PW6B95-D3(BJ)": 167.3, "PBE0-D3(BJ)": 162.9, "r²SCAN-D4": 170.0, "CCSD(T)": 188.7, "range": "25.8 kJ/mol, 15% of their mean size", "signs": "agree"}, "of_which_zero_point_kJ_mol": 6.3, "entropy_at_298_K_J_mol_K": -146.8, "parting": ["Si–Cl 2.18 Å, order 0.82", "Si–H 1.68 Å, order 0.43"], "forming": ["Si–H 1.62 Å, order 0.50", "Si–Cl 2.39 Å, order 0.55"], "other_bonds_between_the_two": ["Si–Si 2.98 Å, order 0.14"], "charge_on_the_first_reactants_atoms_e": -0.02, "structure_Å": "Cl 0.00 0.00 0.00; Si 1.58 1.51 0.10; Cl 3.48 0.88 -0.33; Cl 1.27 3.16 1.27; Cl 1.07 2.31 -1.74; Si 2.89 -1.85 1.99; H 3.04 -2.37 0.60; H 2.75 -3.00 2.92; H 4.07 -1.03 2.37; Si 0.94 -0.59 2.11; H 0.73 0.27 3.31; H -0.21 -1.55 2.16; H 1.78 0.72 1.50"}]}], "rates": {"°C": [100, 200, 300, 400], "log10_rate_constant_cm3_per_molecule_and_s": {"ωB97M-V": [-39.5, -34.1, -30.5, -28.0], "PW6B95-D3(BJ)": [-37.6, -32.6, -29.3, -27.0], "PBE0-D3(BJ)": [-37.0, -32.1, -28.9, -26.7], "r²SCAN-D4": [-38.0, -32.9, -29.6, -27.2], "CCSD(T)": [-40.6, -35.0, -31.3, -28.7], "range": [3.6, 2.9, 2.4, 2.0]}, "ωB97M-V_log10_chance_per_collision": [-30.0, -24.6, -21.1, -18.7], "ωB97M-V_limited_at_300_°C_by": "a saddle", "ωB97M-V_tunnelling_factor_at_the_highest_saddle": [1.0, 1.0, 1.0, 1.0]}, "run_times": ["search over shapes, conformers and spins, with the learned potential OrbMol-v2, 4 runs (5 to 8 atoms): 10 to 16 s each on 4 vCPUs (AMD EPYC, Intel Xeon).", "ωB97X-D3(BJ) relaxations and vibrations, and single points in four functionals, in PySCF, 2 runs (5 atoms): 83 to 105 s each on 8 vCPUs (AMD EPYC, Intel Xeon).", "ωB97X-D3(BJ) relaxations and vibrations, and single points in four functionals, in PySCF, 2 runs (8 atoms): 60 to 114 s each on 4 vCPUs (AMD EPYC, Intel Xeon).", "search for a reaction's path, with the learned potential OrbMol-v2, 2 runs (13 atoms): 221 to 506 s each on 16 vCPUs (AMD EPYC).", "ωB97X-D3(BJ) saddle search and vibrations, and single points in four functionals, in PySCF (13 atoms): 1,711 s on 8 vCPUs (AMD EPYC).", "CCSD(T) in a triple-zeta basis, and MP2 in that and a quadruple-zeta one, in PySCF (13 atoms): 1,355 s on 16 vCPUs (AMD EPYC).", "CCSD(T) in a triple-zeta basis, and MP2 in that and a quadruple-zeta one, in PySCF (5 atoms): 164 s on 8 vCPUs (AMD EPYC).", "CCSD(T) in a triple-zeta basis, and MP2 in that and a quadruple-zeta one, in PySCF, 3 runs (5 to 8 atoms): 59 to 179 s each on 4 vCPUs (AMD EPYC)."]}